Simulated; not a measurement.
{"reaction": "Pt(MeCp)(CH3)3 + HCOOH → Pt(HCOO)(MeCp)(CH3)2 + CH4", "what": "Protolysis in the gas: the HCOO of HCOOH takes the place of CH3 on Pt, and that leaves with its H.", "abbreviations": {"MeCp": "methylcyclopentadienyl, C6H7", "HCOO": "formate"}, "about": "One reaction of two uncharged molecules in the gas. The first is a precursor for atomic layer or chemical vapour deposition, a fragment of one or the product of its earlier exchanges, and the other a co-reactant, etchant, by-product or radical that it may meet. Such reactions run where doses overlap, and are only analogues of those on a surface. The reaction was listed by rule, so the same pair may react faster in another way, and its molecules may never have been made. Each is taken as a monomer, though some, such as BH3 and many of Al's, dimerise. Formulas show which atoms are joined, and no multiple bonds.", "method": {"program": "PySCF 2.15.1, in Gaussian basis sets with density fitting. Elements beyond Kr have scalar-relativistic core potentials, and lighter ones no relativity.", "search": "The learned potential OrbMol-v2 searched each molecule's shapes, conformers and spins. It sought the path from random guesses with the bonds half made, and by drawing the free molecules together, and followed each saddle down on both sides. Isomers of one complex are taken to interconvert freely.", "structures": "The lowest few forms of each molecule and the lowest path's saddles were relaxed in ωB97X-D3(BJ), in def2-TZVP with def2-SVP on C and H. So were that path's intermediates, and the reactants' complex and the deepest one where the potential binds them by over 34 kJ/mol, in one whole spin. That functional also gave the harmonic vibrations (by finite differences), the dipoles, the Mayer bond orders and the Hirshfeld charges, whose free atoms are spherical, spin-restricted Hartree–Fock ones.", "energies": "Single points on those structures in def2-TZVPD, with no counterpoise correction. ωB97M-V is the main method, and each molecule has the spin that is lowest in it. Open shells are unrestricted, and so is a singlet saddle, pair's complex or molecule with a partly filled d shell, where ωB97X-D3(BJ) finds that lower. Those states were tested for stability only in that functional, from which the others start. The d⁰ molecules of Cr, Ru and Os were tested too, unless a doubt says otherwise, but are taken as open shells only where all four functionals prefer that by 8 kJ/mol or more, since exact exchange favours it. Other singlet molecules are restricted and untested. r²SCAN has no exact exchange, and usually puts barriers too low. Spin–orbit coupling is left out, but for the levels of free O, OH and halogen atoms, which are from separate first-order PBE0 runs in our DFT code.", "thermal_terms": "Ideal gases at 1 bar, of rigid rotors with unscaled harmonic vibrations, each in one conformer. The entropy of modes under about 100 cm⁻¹ is damped by Grimme's formula. All the methods share these terms.", "rates": "Transition-state theory from the free reactants over each saddle, with Eckart's tunnelling. That is in series with their meeting, as hard spheres 5 Å across, and with the products' parting, by detailed balance with such a meeting (or for a single product, with its falling apart at kT/h). They're forward rates, in the limit of high pressure, with any complex in a steady state. An error of 10 kJ/mol changes one eightfold at 300 °C. The shared entropies' error can be tenfold too, and isn't in the spread."}, "known_errors": ["Against measurements on small molecules, ωB97M-V missed three of our five marks. Its reaction enthalpies are off by 7 kJ/mol on average (8%) in 27 cases with no transition metal, which passed, and by 20 (24%) in 14 with one, which missed. Its 16 rates of abstraction are off threefold on average, which passed. Its 12 other rates are off twentyfold, and their changes between like cases by 106%, which missed. The worst are its only two of transition metals: Ti(NMe2)4 with NH3 is ten million times too slow, for no known reason, and Fe(CO)4 with H2, which changes spin, 20,000 times too fast. Its 20 activation energies are off by 7 kJ/mol (42%), which missed. In that order CCSD(T), which lacks that Ti case, is off by 6%, 16%, elevenfold, eightfold and 21%. Four more cases have no calculated rate. Nearly all the rates are of silanes and germanes, and none is of Mo, W, Ru, Rh or Ir, nor of an exchange between centres, a silylation, an addition to an oxo or a transfer of O.", "In 47 random cases with a rate, most of them small, a separate search from other random starts gave one over ten times higher in 1 (2%), by 300,000 times, and over ten times lower in 2.", "DFT refines only the potential's lowest saddle for a stage, unless that fails. "], "molecules": {"Pt(MeCp)(CH3)3": {"spin": "singlet", "reacting_bonds": ["Pt–C 2.05 Å, order 0.95"], "charges_e": ["Pt +0.49"], "dipole_D": 1.75, "symmetry_number": 1}, "HCOOH": {"spin": "singlet", "reacting_bonds": ["H–O 0.97 Å, order 0.95"], "dipole_D": 1.52, "symmetry_number": 1}, "Pt(HCOO)(MeCp)(CH3)2": {"spin": "singlet", "reacting_bonds": ["Pt–O 2.04 Å, order 0.55; summed over that group's 2 donor atoms, 0.64"], "charges_e": ["Pt +0.55"], "dipole_D": 4.3, "symmetry_number": 1}, "CH4": {"spin": "singlet", "reacting_bonds": ["H–C 1.10 Å, order 1.00"], "dipole_D": 0.0, "symmetry_number": 12}}, "reaction_enthalpy_at_298_K_kJ_mol": {"ωB97M-V": -29.7, "PW6B95-D3(BJ)": -34.5, "PBE0-D3(BJ)": -25.9, "r²SCAN-D4": -40.2, "range": "14.3 kJ/mol, 44% of their mean size", "signs": "agree"}, "of_which_zero_point_kJ_mol": -2.5, "reaction_entropy_at_298_K_J_mol_K": -41.5, "ωB97M-V_reaction_free_energy_at_1_bar_kJ_mol": {"100 °C": -14.5, "200 °C": -10.7, "300 °C": -7.1, "400 °C": -3.4}, "paths": [{"whole_spin": "singlet", "tries": 192, "path": "The lowest found. A lower one may exist.", "stages": [{"saddle_between": "the reactants' complex and an intermediate that of the reacting bonds has only the old Pt–C and the new H–C, by descents on the potential, whose saddle is like this one", "imaginary_mode_cm-1": "423i", "enthalpy_over_the_free_reactants_at_298_K_kJ_mol": {"ωB97M-V": 139.9, "PW6B95-D3(BJ)": 138.0, "PBE0-D3(BJ)": 134.5, "r²SCAN-D4": 125.8, "range": "14.1 kJ/mol, 10% of their mean size", "signs": "agree"}, "of_which_zero_point_kJ_mol": -5.9, "entropy_at_298_K_J_mol_K": -185.1, "parting": ["Pt–C 2.29 Å, order 0.54", "H–O 1.61 Å, order 0.16"], "forming": ["Pt–O 3.21 Å, order 0.05; summed over that group's 2 donor atoms, 0.10", "H–C 1.26 Å, order 0.57"], "other_bonds_between_the_two": ["Pt–H 1.89 Å, order 0.18"], "charge_on_the_first_reactants_atoms_e": 0.51, "structure_Å": "Pt 0.00 0.00 0.00; C 1.41 -1.42 -0.51; H 0.94 -2.19 -1.14; H 2.24 -0.95 -1.04; H 1.73 -1.87 0.44; C 0.11 0.44 -2.01; H 1.03 1.02 -2.21; H 0.14 -0.48 -2.62; H -0.77 1.03 -2.29; C -1.78 -1.29 -0.66; H -2.33 -0.36 -0.87; H -2.46 -1.94 -0.10; H -1.49 -1.79 -1.59; C -1.26 -0.22 3.20; H -1.57 0.43 4.04; H -0.65 -1.05 3.57; H -2.16 -0.63 2.73; C -0.47 0.59 2.22; C 0.92 0.53 2.01; H 1.58 -0.20 2.48; C 1.25 1.44 0.93; H 2.26 1.67 0.56; C 0.05 2.19 0.61; H -0.03 2.97 -0.14; C -1.01 1.63 1.35; H -2.05 1.93 1.29; O 1.02 -2.46 2.58; C 0.11 -3.17 2.11; H 0.04 -4.23 2.46; O -0.78 -2.84 1.27; H -0.98 -1.60 0.26"}, {"imaginary_mode_cm-1": "57i", "enthalpy_over_the_free_reactants_at_298_K_kJ_mol": {"ωB97M-V": 133.2, "PW6B95-D3(BJ)": 128.8, "PBE0-D3(BJ)": 136.9, "r²SCAN-D4": 124.8, "range": "12.1 kJ/mol, 9% of their mean size", "signs": "agree"}, "of_which_zero_point_kJ_mol": -0.5, "entropy_at_298_K_J_mol_K": -172.3, "parting": ["Pt–C 2.54 Å, order 0.34", "H–O 2.06 Å, order 0.08"], "forming": ["Pt–O 3.01 Å, order 0.09; summed over that group's 2 donor atoms, 0.14", "H–C 1.14 Å, order 0.76"], "other_bonds_between_the_two": ["Pt–H 1.94 Å, order 0.18"], "charge_on_the_first_reactants_atoms_e": 0.62, "structure_Å": "Pt 0.00 0.00 0.00; C -0.27 -0.19 -2.02; H -0.55 -1.23 -2.27; H -1.09 0.48 -2.32; H 0.63 0.07 -2.58; C 1.81 -0.88 -0.39; H 1.67 -1.91 -0.76; H 2.36 -0.86 0.56; H 2.36 -0.30 -1.14; C 0.79 2.32 -0.67; H 1.12 3.21 -0.12; H -0.29 2.43 -0.84; H 1.32 2.19 -1.62; C -2.42 1.93 1.55; H -3.08 1.96 2.44; H -3.01 2.22 0.67; H -1.60 2.65 1.73; C -1.84 0.56 1.41; C -0.78 0.03 2.28; H -0.30 0.62 3.06; C -0.47 -1.26 1.89; H 0.31 -1.89 2.31; C -1.22 -1.53 0.66; H -1.27 -2.49 0.14; C -2.17 -0.43 0.49; H -2.93 -0.36 -0.30; O 0.56 2.73 2.43; C 1.68 2.16 2.51; H 2.43 2.62 3.22; O 2.05 1.13 1.90; H 1.14 1.56 0.10"}], "lowest_complexes_found": [{"what": "an intermediate that of the reacting bonds has only the old Pt–C and the new H–C", "enthalpy_over_the_free_reactants_at_298_K_kJ_mol": {"ωB97M-V": 136.3, "PW6B95-D3(BJ)": 133.0, "PBE0-D3(BJ)": 138.0, "r²SCAN-D4": 128.5, "range": "9.5 kJ/mol, 7% of their mean size", "signs": "agree"}, "entropy_at_298_K_J_mol_K": -161.9, "parting": ["Pt–C 2.47 Å, order 0.39", "H–O 2.68 Å, order 0.00"], "forming": ["Pt–O 3.15 Å, order 0.07; summed over that group's 2 donor atoms, 0.11", "H–C 1.15 Å, order 0.72"], "other_bonds_between_the_two": ["Pt–H 1.90 Å, order 0.19"], "charge_on_the_first_reactants_atoms_e": 0.62}]}], "rates": {"°C": [100, 200, 300, 400], "log10_rate_constant_cm3_per_molecule_and_s": {"ωB97M-V": [-35.6, -31.3, -28.4, -26.3], "PW6B95-D3(BJ)": [-35.3, -31.0, -28.2, -26.2], "PBE0-D3(BJ)": [-35.0, -30.8, -28.0, -26.0], "r²SCAN-D4": [-33.7, -29.8, -27.2, -25.3], "range": [1.9, 1.5, 1.2, 1.0]}, "ωB97M-V_log10_chance_per_collision": [-26.1, -21.9, -19.0, -17.0], "ωB97M-V_limited_at_300_°C_by": "a saddle", "ωB97M-V_tunnelling_factor_at_the_highest_saddle": [1.1, 1.1, 1.0, 1.0]}, "run_times": ["search over shapes, conformers and spins, with the learned potential OrbMol-v2, 2 runs (26 atoms): 144 to 234 s each on 16 vCPUs (AMD EPYC).", "ωB97X-D3(BJ) relaxations and vibrations, and single points in four functionals, in PySCF (26 atoms): 2,424 s on 8 vCPUs (Intel Xeon).", "search over shapes, conformers and spins, with the learned potential OrbMol-v2, 2 runs (5 atoms): 9 to 21 s each on 4 vCPUs (AMD EPYC, Intel Xeon).", "ωB97X-D3(BJ) relaxations and vibrations, and single points in four functionals, in PySCF, 2 runs (5 atoms): 15 to 63 s each on 4 vCPUs (AMD EPYC).", "ωB97X-D3(BJ) relaxations and vibrations, and single points in four functionals, in PySCF (26 atoms): 3,126 s on 16 vCPUs (Intel Xeon).", "search for a reaction's path, with the learned potential OrbMol-v2, 2 runs (31 atoms): 1,299 to 2,029 s each on 16 vCPUs (AMD EPYC, Intel Xeon).", "ωB97X-D3(BJ) saddle search and vibrations, and single points in four functionals, in PySCF, 2 runs (31 atoms): 3,511 to 3,621 s each on 16 vCPUs (AMD EPYC, Intel Xeon).", "ωB97X-D3(BJ) relaxation of a complex, its vibrations, and single points in four functionals, in PySCF (31 atoms): 8,039 s on 16 vCPUs (Intel Xeon)."]}